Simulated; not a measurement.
{"property": "local vibrational modes of a defect", "host": "zinc-blende InP", "formula": "InP", "defect": "O on a site of P paired with Sn on a site of In", "symbol": "O_P–Sn_In", "charge": "0", "space_group_of_the_host": "F-43m", "series": ["Local modes of O on a site of P paired with another defect, in zinc-blende InP", "Local modes of O_P–Sn_In in zinc-blende InP, by charge", "Local modes of O_P–Sn_In(0) across hosts"], "method": "Every value is calculated by DFT, and not measured, in the plane-wave PAW program VASP 6.6.1, and is in the meta-GGA r²SCAN unless it's under another method's name. The cell has 64 sites, on the lattice of r²SCAN in our DFT code, with a shifted 2×2×2 k-mesh, a cutoff of 500 eV and the PAW files In_d, O_GW_new, P_GW and Sn_d. Each run began with a rough one in PBEsol. The form and spin that it starts from were the lowest at this charge in HSE06, in a search of many sites, shapes and spins in our DFT code, on an earlier build, in which this charge is stable for some Fermi levels. That leaves out states whose carrier spreads into the host's bands. Such a search misses a lower form in about 4% of cases. r²SCAN relaxed that start, and moved the light atom (O#1) by ±0.02 Å along three axes. The other force constants began as the perfect supercell's in r²SCAN, with guessed springs for new bonds. Those that a local mode needs were then calculated, by further moves along it, until at least 95% of it lay along calculated moves. That analysis is by our own code. To compare methods, r²SCAN, the screened hybrid HSE06 and the GGAs PBEsol and RPBE were each set to relax the defect in a cell of 64 sites with one k-point, and to move it there along the highest of those modes, up to three (only the highest of a degenerate set), allowing for a small change in their shape. All keep that one lattice. Each method's own would change its values. There is no dispersion term, spin–orbit coupling, temperature or zero-point expansion of the lattice.", "lab_check": "For modes of heavier atoms, r²SCAN passed a check against 45 measured lines in semiconductors, with none in an oxide. It found no mode for one. Its harmonic values of the rest were 2.0% off on average and 9% at worst, and its changes between defects in one host were 8% off, with the right sign in 269 of the 270 that were over 3%. HSE06 was about 2% off, and PBEsol and RPBE 3 to 4% too low. Over both H and heavier atoms, 45 isotope shifts were 4.6% off. Most of the measured lines were read in abstracts, reviews and tables, and no mode in a gap of the host's bands was among them.", "known_error": "No larger cell was tried in this host. In silicon, a cell of this size with this k-mesh mostly gave wavenumbers up to 3% lower than one of 216 sites, and another structure for H beside Pt or Ag. Harder PAW files at 950 eV changed 115 defects' modes by 0.5% on average and 7% at most. Moving every atom changed three defects' by at most 0.2%. A mode near a band's edge can count as local in one cell and not in another, and one can be missed if it's weakly localised, above all in a gap, or if it lies mostly on a displaced neighbour. Under 1,000 cm⁻¹ HSE06's values, which come from its forces, are now and then rough. ", "definitions": "A local mode here lies outside the perfect crystal's phonon bands (over 1% above their top, or in a gap and 2.5% clear of them), and has at least 30% of its kinetic energy on the light atoms and their neighbours. The defect's other atoms may have modes of their own, which are given apart, and only where they were calculated and lie over 2% above the bands. The point group is that of the atoms within about 3 Å of the defect, to 0.05 Å. Modes that it makes degenerate are given as one, at their mean, since the cell's shape and its k-points can split them, and can lower the point group too. Wavenumbers are harmonic unless they're called anharmonic, and are for each element's commonest isotope. Whether a mode shows in infrared absorption or Raman scattering isn't calculated. A light atom's force constants and own wavenumbers are with every other atom held, along its three principal axes, and aren't lines of a spectrum. Its quartiles are those of the wavenumbers among which its kinetic energy along that axis is shared once all atoms move. Inside the host's bands these are rough, since they rest mostly on the perfect crystal's force constants, and are no sharp lines. A small v is a vacancy.", "structure_in_r²SCAN": {"shape": "One Sn lies on a 4-fold site of In, with 3 P at 2.63 Å and 1 O at 3.11 Å. One O lies 0.84 Å from a 4-fold site of P, with 3 In at 2.18 Å. Those two atoms are 3.11 Å apart.", "point_group": "C3v", "atoms_Å": {"O#1": "0.000 0.000 0.000", "In#2": "1.724 -0.938 0.938", "In#3": "-0.939 1.723 0.939", "In#4": "-0.939 -0.938 -1.724", "Sn#5": "1.794 1.793 -1.793"}, "largest_force_left_eV/Å": 0.009}, "electrons_in_r²SCAN": {"net_spin_μB": 0, "least_gap_within_one_spin_at_the_k_point_eV": 1.25, "energies_of_other_net_spins_above_it_unrelaxed_with_64_sites_and_one_k_point_eV": {"2 μB": 1.57}}, "top_of_the_host's_phonon_bands_in_r²SCAN": "341 cm⁻¹, from the force constants of a perfect cell of 216 sites. Those lack the long-range field of the longest longitudinal optical waves, which may lie higher, or in a gap. Without that field a gap among the optical bands can also close, and a mode in it then isn't listed.", "local_modes": [{"r²SCAN_wavenumber_cm⁻¹": 419, "degeneracy": 2, "split_in_this_cell_into_cm⁻¹": [419, 419], "lies": "23% above the host's phonon bands", "shares_of_its_kinetic_energy": {"O#1": 0.91}, "isotopes_in_r²SCAN": [{"change": "¹⁸O in place of ¹⁶O at O#1", "wavenumber_cm⁻¹": 397, "shift_cm⁻¹": -21.7}], "by_method_with_64_sites_and_one_k_point_cm⁻¹": {"r²SCAN": 422, "HSE06": 420, "PBEsol": 398, "RPBE": 401}, "methods'_range_as_%_of_their_mean": 5.9}, {"r²SCAN_wavenumber_cm⁻¹": 190, "degeneracy": 1, "lies": "in the gap between the host's phonon bands, from 179 to 295 cm⁻¹", "shares_of_its_kinetic_energy": {"O#1": 0.85, "In#3": 0.03, "In#4": 0.03, "In#2": 0.03}, "moves_for_a_longest_of_1": {"O#1": "0.58 0.58 -0.58", "In#2": "-0.05 -0.02 0.02", "In#3": "-0.02 -0.06 0.02", "In#4": "-0.02 -0.02 0.06"}, "direction_of_O#1's_move": "0° from a ⟨111⟩ direction", "isotopes_in_r²SCAN": [{"change": "¹⁸O in place of ¹⁶O at O#1", "no_value": "It then mixes with other modes, or no longer counts as local."}], "by_method_with_64_sites_and_one_k_point_cm⁻¹": {"r²SCAN": 186, "HSE06": 185, "PBEsol": 175, "RPBE": 175}, "methods'_range_as_%_of_their_mean": 6.1}], "light_atoms_in_r²SCAN": [{"atom": "O#1", "neighbours_Å": {"In#2": 2.175, "In#3": 2.175, "In#4": 2.176}, "principal_axes": [{"axis": "0.78 -0.61 0.17", "force_constant_eV/Å²": 9.64, "own_wavenumber_cm⁻¹": 405, "quartiles_cm⁻¹": [420, 420, 420]}, {"axis": "0.25 0.54 0.80", "force_constant_eV/Å²": 9.63, "own_wavenumber_cm⁻¹": 405, "quartiles_cm⁻¹": [420, 420, 420]}, {"axis": "0.58 0.58 -0.58", "force_constant_eV/Å²": 2.12, "own_wavenumber_cm⁻¹": 190, "quartiles_cm⁻¹": [190, 190, 190]}]}], "bonds_by_method_with_64_sites_and_one_k_point_Å": {"mean from O#1 to In#2, In#3 and In#4": {"r²SCAN": 2.177, "HSE06": 2.175, "PBEsol": 2.191, "RPBE": 2.205}}, "host_crystal": {"primitive_cell_Å": ["2.9534 -2.9534 0.0000", "-2.9534 0.0000 -2.9533", "2.9534 2.9534 0.0000"], "supercell_matrices": {"64 sites": [[-2, -4, -2], [-2, 0, 2], [-2, 0, -2]]}}, "run_times": ["r²SCAN relaxation, force constants and local modes, in VASP, in the small cell, on a 2×2×2 k-mesh (64 atoms): 3,729 s on 32 vCPUs (Intel Xeon).", "r²SCAN relaxation and displacements, in VASP, in the small cell (64 atoms): 1,313 s on 16 vCPUs (AMD EPYC).", "HSE06 relaxation and displacements, in VASP, in the small cell (64 atoms): 2,793 s on 32 vCPUs (AMD EPYC).", "PBEsol relaxation and displacements, in VASP, in the small cell (64 atoms): 420 s on 16 vCPUs (AMD EPYC).", "RPBE relaxation and displacements, in VASP, in the small cell (64 atoms): 628 s on 16 vCPUs (AMD EPYC).", "r²SCAN single point at another spin, in VASP, in the small cell (64 atoms): 310 s on 16 vCPUs (AMD EPYC)."]}